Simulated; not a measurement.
{"formula": "ScHf3Pt4", "space_group": "Pm", "property": "orbital make-up of the electronic states", "method": {"name": "r²SCAN, with Löwdin's projections of the states", "program": "our DFT code", "known_error": "In our tests on 61 crystals, our DFT code and VASP agreed within 0.05 eV on a centre and 1 point on a share nine times in ten, but another choice of orbitals often changes a share by 10 to 60% of itself, and typically moves a centre by 0.1 eV, or by 0.3 for an early metal's d and 0.7 for a metal's p."}, "notes": ["Our DFT code projects the states on free atoms' orbitals, made orthogonal by Löwdin's method, and our own script averages over energy, so counts and shares are approximate.", "A shell's centre is the mean energy of the middle 80% of its filled states, over all its element's atoms, and its marks are the means around their 10% and 90% points. Its count includes its share of the bonds, so a formally empty shell has one too.", "Energies are from the Fermi level, and states are counted down to −12 eV, or −17 for Sc 3d and Hf 5d. A shell may have gaps between its marks, so its centre is a mean and needn't be a level. Weight in a distant band can pull a mark far out, and the centre too.", "Densities of states are of both spins, and are converged to about 5%, except beside narrow peaks and in dips. Those at the Fermi level are averaged over about 0.1 eV, so beside a steep edge they take in its tail.", "The rest of the states lies in shells that aren't named, such as most elements' outer s, or in no orbital, as between the atoms. Most metals' empty p shells aren't projected on, so their neighbours' counts and shares take in part of that weight.", "The d shell of Sc is wide enough to take in part of the neighbours' states, so its weight in the filled states and at the Fermi level can be too high.", "These states are calculated without spin–orbit coupling, which would split Hf 5d and Pt 5d."], "structure": {"cell": {"a": 5.372, "b": 4.377, "c": 6.339, "beta": 90.37}, "sites": [["Sc", "1a", 0, 0, 0], ["Hf", "1a", 0.2114, 0, 0.4992], ["Hf", "1b", 0.497, 0.5, 0.1438], ["Hf", "1b", 0.7138, 0.5, 0.6435], ["Pt", "1a", 0.5154, 0, 0.8659], ["Pt", "1a", 0.6891, 0, 0.3652], ["Pt", "1b", 0.0186, 0.5, 0.2827], ["Pt", "1b", 0.1946, 0.5, 0.7728]], "relaxed_in": "r²SCAN", "starting_structure": "a guess, made by putting other elements into another crystal's structure, and relaxing or resizing it with learned potentials"}, "values": {"filled_shells": {"Sc 3d": {"electrons_per_atom": 1.8, "centre_eV": -2.59, "lower_mark_eV": -5.5, "upper_mark_eV": -0.2}, "Hf 5d": {"electrons_per_atom": 2.9, "centre_eV": -2.99, "lower_mark_eV": -5.8, "upper_mark_eV": -0.3}, "Pt 5d": {"electrons_per_atom": 8.9, "centre_eV": -4.09, "lower_mark_eV": -5.6, "upper_mark_eV": -2.6}}, "states_at_the_fermi_level_per_eV_per_atom": 0.74, "mean_states_per_eV_per_atom_in_ranges_from_the_fermi_level": {"−1.5 to 0 eV": 0.51, "−0.3 to 0 eV": 0.68, "0 to 0.3 eV": 0.67, "0 to 1.5 eV": 0.56}, "shares_at_the_fermi_level_percent": {"Hf 5d": 51, "Sc 3d": 15, "Pt 5d": 9, "the rest": 25}, "states_at_the_fermi_level_per_eV_per_atom_of_its_element": {"Sc 3d": 0.89, "Hf 5d": 1.0, "Pt 5d": 0.13}}, "ground_state": {"method": "r²SCAN", "program": "our DFT code", "energy_above_hull_meV_per_atom": 19, "magnetic_order": "none"}, "notes_on_the_results": {"notes": ["Within 1.5 eV of the Fermi level the density of states, per eV and atom and averaged over about 0.1 eV, is highest (0.95) at the upper end of that range. Within 1.5 eV of the Fermi level it is lowest (0.36) at the lower end of that range."]}, "run_times": {"this_property": ["Our DFT code, r²SCAN single point with density of states (8 atoms, 336 k-points, 1,980-point k-mesh for the density of states): 83 s on 16 vCPUs (AMD EPYC)."]}}